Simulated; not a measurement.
{"formula": "Tl2MoO2F4", "space_group": "Ama2", "property": "Bader charges", "method": {"name": "r²SCAN, with Bader's analysis of the density", "program": "our DFT code", "known_error": "In our tests on over 100 crystals, our DFT code's and VASP's mean charges of an element differed by 0.01 e in the median, and by about 0.3 e at most, in perchlorates, where our DFT code's match a calculation with all the electrons."}, "notes": ["Sites are numbered by element in the order of the structure's list, and are given only where an element's atoms differ by 0.05 e or more.", "A Bader charge is not an oxidation state: in a salt it's usually smaller, and in an alloy it also counts how the atoms share the space.", "Our own script averages the atoms' charges, and gives any maximum of the density on a bond between two like atoms of a non-metal or metalloid to those atoms.", "The values leave out spin–orbit coupling.", "The remaining notes are on the crystal's structure and ground state.", "In a wide-gap oxide of Ti, V, Nb, Ta, Mo or W, the gap in r²SCAN is typically 0 to 15% below the measured edge of absorption, by our tests."], "structure": {"cell": {"a": 6.79, "b": 14.496, "c": 6.152}, "sites": [["Tl", "4b", 0.25, 0.0597, 0], ["Tl", "4b", 0.25, 0.2377, 0.485], ["Mo", "4b", 0.25, 0.3823, 0.9925], ["O", "8c", 0.0538, 0.3773, 0.1686], ["F", "4b", 0.25, 0.0105, 0.4376], ["F", "4b", 0.25, 0.248, 0.9466], ["F", "8c", 0.0615, 0.3742, 0.7281]], "relaxed_in": "r²SCAN", "starting_structure": "a guess, made by putting other elements into another crystal's structure, and relaxing or resizing it with learned potentials"}, "values": {"mean_charges_e": {"Tl": 0.9, "Mo": 2.93, "O": -0.9, "F": -0.73}, "charges_of_unlike_sites_e": {"F1": -0.67, "F2": -0.72, "F3": -0.77}, "mean_basin_volumes_Å3": {"Tl": 27.6, "Mo": 8.7, "O": 15.7, "F": 14.0}}, "ground_state": {"method": "r²SCAN", "program": "our DFT code", "energy_above_hull_meV_per_atom": 0, "magnetic_order": "none"}, "run_times": {"this_property": ["Our DFT code, r²SCAN single point with Bader charges (18 atoms, 144 k-points): 1.8 min on 4 vCPUs (Intel Xeon)."]}}